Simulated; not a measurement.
{"formula": "Ca2Tc3O8", "space_group": "C2/m", "property": "altermagnetism and spin splitting", "method": {"name": "r²SCAN", "program": "dft", "known_error": "Its classing of a given order agreed with a second analysis for all 137 antiferromagnets in our tests, so it is as sure as the calculated order and structure."}, "notes": ["The remaining notes are on the crystal's structure and ground state.", "r²SCAN can choose the wrong magnetic order, or give one to a crystal that really has none."], "caution": "The crystal's structure or ground state is in some doubt; see the notes after the results.", "structure": {"cell": {"a": 11.542, "b": 5.802, "c": 5.261, "beta": 111.24}, "sites": [["Ca", "4i", 0.2658, 0, 0.8247], ["Tc", "2a", 0, 0, 0], ["Tc", "4h", 0, 0.285, 0.5], ["O", "4i", 0.0935, 0, 0.4107], ["O", "4i", 0.3788, 0, 0.5481], ["O", "8j", 0.1048, 0.2332, 0.8948]], "relaxed_in": "r²SCAN", "starting_structure": "a guess, made by putting other elements into another crystal's structure, and relaxing or resizing it with learned potentials"}, "values": {"is_altermagnet": false, "largest_spin_moment_within_a_sphere_μB": 1.71}, "ground_state": {"method": "r²SCAN", "program": "dft", "energy_above_hull_meV_per_atom": 29, "magnetic_order": "antiferromagnetic"}, "notes_on_the_results": {"notes": ["In the calculated order, spins are opposed in all of the Tc2–Tc2 pairs at 2.49 Å and in all of the Tc1–Tc2 pairs at 3.11 Å. An element's sites are numbered as they come in the structure. The real crystal's pattern can be another.", "It isn't an altermagnet, since a translation takes one spin's atoms to the other's, which makes the two spins' bands the same at every k-point. None of the orders that were searched is one.", "The remaining notes are on the crystal's structure and ground state.", "Without a U, the gap in r²SCAN of a compound with moments on an open d shell can be several times too narrow."]}}